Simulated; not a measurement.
{"property": "local vibrational modes of a defect", "host": "zinc-blende GaAs", "formula": "GaAs", "defect": "B on a site of Ga paired with Cu on a site of Ga", "symbol": "B_Ga–Cu_Ga", "charge": "-2", "space_group_of_the_host": "F-43m", "series": ["Local modes of B on a site of Ga paired with another defect, in zinc-blende GaAs", "Local modes of B_Ga–Cu_Ga in zinc-blende GaAs, by charge", "Local modes of B_Ga–Cu_Ga(-2) across hosts"], "method": "Every value is calculated by DFT, and not measured, in the plane-wave PAW program VASP 6.6.1, and is in the meta-GGA r²SCAN unless it's under another method's name. The cell has 64 sites, on the lattice of r²SCAN in our DFT code, with a shifted 2×2×2 k-mesh, a cutoff of 500 eV and the PAW files As_GW, B_GW, Cu_GW and Ga_d_GW. Its charge has a uniform background, and its forces no correction for that. Each run began with a rough one in PBEsol, from neutral atoms, whose mismatch in charge can set off a BRMIX warning there. The form and spin that it starts from were the lowest at this charge in HSE06, in a search of many sites, shapes and spins in our DFT code, on an earlier build, in which this charge is stable for some Fermi levels. That leaves out states whose carrier spreads into the host's bands. Such a search misses a lower form in about 4% of cases. r²SCAN relaxed that start, and moved the light atom (B#1) by ±0.02 Å along three axes. The other force constants began as the perfect supercell's in r²SCAN, with guessed springs for new bonds. Those that a local mode needs were then calculated, by further moves along it, until at least 95% of it lay along calculated moves. That analysis is by our own code. To compare methods, r²SCAN, the screened hybrid HSE06 and the GGAs PBEsol and RPBE were each set to relax the defect in a cell of 64 sites with one k-point, and to move it there along the highest of those modes, up to three (only the highest of a degenerate set), allowing for a small change in their shape. All keep that one lattice. Each method's own would change its values. There is no dispersion term, spin–orbit coupling, temperature or zero-point expansion of the lattice.", "lab_check": "For modes of heavier atoms, r²SCAN passed a check against 45 measured lines in semiconductors, with none in an oxide. It found no mode for one. Its harmonic values of the rest were 2.0% off on average and 9% at worst, and its changes between defects in one host were 8% off, with the right sign in 269 of the 270 that were over 3%. HSE06 was about 2% off, and PBEsol and RPBE 3 to 4% too low. Over both H and heavier atoms, 45 isotope shifts were 4.6% off. Most of the measured lines were read in abstracts, reviews and tables, and no mode in a gap of the host's bands was among them.", "known_error": "No larger cell was tried in this host. In silicon, a cell of this size with this k-mesh mostly gave wavenumbers up to 3% lower than one of 216 sites, and another structure for H beside Pt or Ag. Harder PAW files at 950 eV changed 115 defects' modes by 0.5% on average and 7% at most. Moving every atom changed three defects' by at most 0.2%. A mode near a band's edge can count as local in one cell and not in another, and one can be missed if it's weakly localised, above all in a gap, or if it lies mostly on a displaced neighbour. Under 1,000 cm⁻¹ HSE06's values, which come from its forces, are now and then rough. ", "definitions": "A local mode here lies outside the perfect crystal's phonon bands (over 1% above their top, or in a gap and 2.5% clear of them), and has at least 30% of its kinetic energy on the light atoms and their neighbours. The defect's other atoms may have modes of their own, which are given apart, and only where they were calculated and lie over 2% above the bands. The point group is that of the atoms within about 3 Å of the defect, to 0.05 Å. Modes that it makes degenerate are given as one, at their mean, since the cell's shape and its k-points can split them, and can lower the point group too. Wavenumbers are harmonic unless they're called anharmonic, and are for each element's commonest isotope. Whether a mode shows in infrared absorption or Raman scattering isn't calculated. A light atom's force constants and own wavenumbers are with every other atom held, along its three principal axes, and aren't lines of a spectrum. Its quartiles are those of the wavenumbers among which its kinetic energy along that axis is shared once all atoms move. Inside the host's bands these are rough, since they rest mostly on the perfect crystal's force constants, and are no sharp lines. A small v is a vacancy.", "structure_in_r²SCAN": {"shape": "One B lies on a 4-fold site of Ga, with 4 As at 2.15 to 2.20 Å. One Cu lies on a 4-fold site of Ga, with 4 As at 2.36 to 2.38 Å. Those two atoms are 3.90 Å apart.", "point_group": "Cs", "atoms_Å": {"B#1": "0.000 0.000 0.000", "As#2": "1.288 -1.147 -1.285", "As#3": "-1.268 -1.226 1.270", "As#4": "-1.252 1.290 -1.260", "As#5": "1.262 1.289 1.253", "Cu#6": "2.761 0.006 -2.758"}, "largest_force_left_eV/Å": 0.009}, "electrons_in_r²SCAN": {"net_spin_μB": 0, "least_gap_within_one_spin_at_the_k_point_eV": 1.15, "energies_of_other_net_spins_above_it_unrelaxed_with_64_sites_and_one_k_point_eV": {"2 μB": 1.19}}, "top_of_the_host's_phonon_bands_in_r²SCAN": "285 cm⁻¹, from the force constants of a perfect cell of 216 sites. Those lack the long-range field of the longest longitudinal optical waves, which may lie higher, or in a gap. Without that field a gap among the optical bands can also close, and a mode in it then isn't listed.", "local_modes": [{"r²SCAN_wavenumber_cm⁻¹": 514, "degeneracy": 1, "lies": "80% above the host's phonon bands", "shares_of_its_kinetic_energy": {"B#1": 0.94, "As#2": 0.04}, "moves_for_a_longest_of_1": {"B#1": "-0.68 0.26 0.68", "As#2": "0.05 -0.03 -0.05"}, "changes_of_bonds_with_those_moves": {"B#1–As#2": 1.03, "B#1–As#3": -0.69, "B#1–As#4": -0.16, "B#1–As#5": -0.16}, "direction_of_B#1's_move": "15° from a ⟨110⟩ direction", "isotopes_in_r²SCAN": [{"change": "¹⁰B in place of ¹¹B at B#1", "wavenumber_cm⁻¹": 537, "shift_cm⁻¹": 23.4}], "by_method_with_64_sites_and_one_k_point_cm⁻¹": {"r²SCAN": 524, "HSE06": 550, "PBEsol": 531, "RPBE": 541}, "methods'_range_as_%_of_their_mean": 4.7}, {"r²SCAN_wavenumber_cm⁻¹": 476, "degeneracy": 1, "lies": "67% above the host's phonon bands", "shares_of_its_kinetic_energy": {"B#1": 0.94, "As#3": 0.02}, "moves_for_a_longest_of_1": {"B#1": "0.15 0.96 -0.21", "As#3": "-0.03 -0.05 0.03"}, "changes_of_bonds_with_those_moves": {"B#1–As#2": 0.31, "B#1–As#3": 0.82, "B#1–As#4": -0.64, "B#1–As#5": -0.57}, "direction_of_B#1's_move": "15° from a ⟨100⟩ direction", "isotopes_in_r²SCAN": [{"change": "¹⁰B in place of ¹¹B at B#1", "wavenumber_cm⁻¹": 498, "shift_cm⁻¹": 21.7}], "by_method_with_64_sites_and_one_k_point_cm⁻¹": {"r²SCAN": 479, "HSE06": 507, "PBEsol": 490, "RPBE": 504}, "methods'_range_as_%_of_their_mean": 5.6}, {"r²SCAN_wavenumber_cm⁻¹": 467, "degeneracy": 1, "lies": "64% above the host's phonon bands", "shares_of_its_kinetic_energy": {"B#1": 0.94, "As#5": 0.02, "As#4": 0.02}, "moves_for_a_longest_of_1": {"B#1": "-0.71 -0.04 -0.70", "As#4": "0.04 -0.02 0.04", "As#5": "0.04 0.02 0.04"}, "changes_of_bonds_with_those_moves": {"B#1–As#4": -0.84, "B#1–As#5": 0.89}, "direction_of_B#1's_move": "2° from a ⟨110⟩ direction", "isotopes_in_r²SCAN": [{"change": "¹⁰B in place of ¹¹B at B#1", "wavenumber_cm⁻¹": 488, "shift_cm⁻¹": 21.3}], "by_method_with_64_sites_and_one_k_point_cm⁻¹": {"r²SCAN": 459, "HSE06": 477, "PBEsol": 465, "RPBE": 477}, "methods'_range_as_%_of_their_mean": 3.8}], "light_atoms_in_r²SCAN": [{"atom": "B#1", "neighbours_Å": {"As#2": 2.151, "As#3": 2.174, "As#4": 2.196, "As#5": 2.196}, "principal_axes": [{"axis": "-0.68 0.28 0.68", "force_constant_eV/Å²": 10.1, "own_wavenumber_cm⁻¹": 498, "quartiles_cm⁻¹": [510, 510, 510]}, {"axis": "-0.17 -0.96 0.22", "force_constant_eV/Å²": 8.66, "own_wavenumber_cm⁻¹": 463, "quartiles_cm⁻¹": [480, 480, 480]}, {"axis": "0.71 0.04 0.70", "force_constant_eV/Å²": 8.32, "own_wavenumber_cm⁻¹": 453, "quartiles_cm⁻¹": [470, 470, 470]}]}], "bonds_by_method_with_64_sites_and_one_k_point_Å": {"mean from B#1 to As#2, As#3, As#4 and As#5": {"r²SCAN": 2.178, "HSE06": 2.167, "PBEsol": 2.167, "RPBE": 2.161}}, "host_crystal": {"primitive_cell_Å": ["2.8340 -2.8341 0.0000", "-2.8340 0.0000 -2.8340", "2.8340 2.8341 0.0000"], "supercell_matrices": {"64 sites": [[2, 4, 2], [2, 0, 2], [2, 0, -2]]}}, "run_times": ["r²SCAN relaxation, force constants and local modes, in VASP, in the small cell, on a 2×2×2 k-mesh (64 atoms): 2,311 s on 32 vCPUs (AMD EPYC).", "r²SCAN relaxation and displacements, in VASP, in the small cell (64 atoms): 1,337 s on 16 vCPUs (AMD EPYC).", "HSE06 relaxation and displacements, in VASP, in the small cell (64 atoms): 2,025 s on 32 vCPUs (AMD EPYC).", "PBEsol relaxation and displacements, in VASP, in the small cell (64 atoms): 481 s on 16 vCPUs (Intel Xeon).", "RPBE relaxation and displacements, in VASP, in the small cell (64 atoms): 561 s on 16 vCPUs (AMD EPYC).", "r²SCAN single point at another spin, in VASP, in the small cell (64 atoms): 115 s on 32 vCPUs (Intel Xeon)."]}